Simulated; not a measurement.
{"property": "how strain changes a point defect's energies", "host": "SiGe ordered as zinc blende", "formula": "SiGe", "defect": "an interstitial H paired with an interstitial H", "symbol": "H_i–H_i", "method": "Plane-wave PAW DFT, in a supercell of 256 sites with one k-point away from Γ, Gaussian smearing of 0.01 eV and no symmetry, at 0 K and without vibrations, dispersion or spin–orbit coupling. Each charge starts from its own lowest site, structure and spin, which a search of many sites, rebonded shapes and random moves had found in r²SCAN and HSE06, without strain and with an older build. HSE06 relaxed the atoms to 0.005 eV/Å without strain, and to 0.01 at each strain of the series. DD-r²SCAN and r²SCAN each moved the atoms again, without strain. Each method has its own lattice and elastic constants, and its cutoff's middle is 510 eV in HSE06, 570 eV in DD-r²SCAN and 570 eV in r²SCAN. DD-r²SCAN is a dielectric-dependent global hybrid on r²SCAN, whose 7.7% of exact exchange is the inverse of r²SCAN's optical permittivity. G₀W₀ gives only the slope of the host's gap, on r²SCAN's orbitals and lattice and among 6×6×6 k-points. Each relaxed cell was searched for lower electronic states. A strained one starts from the unstrained structure and magnetic order, so another form may come lower under strain. Dipoles come from the stress less the perfect supercell's, averaged over the defect's own symmetry.", "known_error": "Against measurements, and as a share of their mean size, HSE06 missed the volumes of 12 dopants in Si, Ge, GaAs and diamond by 20% on average, the pressure shifts of 16 levels in Si, Ge, GaAs and InP by 19%, and the traceless dipoles of 6 defects in Si and diamond by 26%, with every clear sign right. Most of those levels' shifts are largely the band's own. No other host was checked, and so no oxide or nitride.", "definitions": "Strain and stress are positive in tension. The conventional cell's a lies along x and its b in the plane of x and y, and tensors are listed as xx, yy, zz, yz, xz and xy. The elastic dipole is minus the formation energy's slope in the strain, with the atoms' chemical potentials fixed. The relaxation volume is that energy's slope in the pressure, where 1 Å³ is 6.24 meV/GPa. It's the crystal's change of volume at a fixed number of sites. An atom's listed neighbours are only its nearest, and may leave out bonds that are over about a tenth longer. Under biaxial strain the crystal is a film on the named plane with a free face, and under uniaxial stress a bar along the named direction with free sides, both by linear elasticity. Slopes are for the printed orientation under each equivalent plane or direction. The series takes at each sign the one that lowers the energy most, as if the defect could turn.", "notes": [], "host_crystal": {"space_group": "F-43m", "a_b_c_Å": {"HSE06": [5.551, 5.551, 5.551], "DD-r²SCAN": [5.538, 5.538, 5.538], "r²SCAN": [5.547, 5.547, 5.547]}, "volume_per_atom_Å3": {"HSE06": 21.38, "DD-r²SCAN": 21.24, "r²SCAN": 21.33}, "bulk_modulus_GPa": {"HSE06": 85, "DD-r²SCAN": 87, "r²SCAN": 84}, "elastic_constants_in_HSE06_GPa": {"C11": 150, "C12": 53, "C44": 76}, "band_gap_eV": {"HSE06": 1.1, "DD-r²SCAN": 1.08, "r²SCAN": 0.77}, "gap_under_pressure_meV_per_GPa": {"HSE06": -17.4, "DD-r²SCAN": -16.5, "r²SCAN": -17.6, "G₀W₀": -11.4}}, "states": [{"charge": 0, "net_spin_μB": 0, "structure_in_HSE06": {"point_group_within_0.04_Å": "-42m", "in_words": "One H lies between the sites, with 1 H at 0.76 Å, 2 Si at 2.24 Å, 1 Ge at 2.42 Å and 2 Si at 2.67 Å. One H lies between the sites, with 1 H at 0.76 Å, 2 Si at 2.24 Å, 1 Ge at 2.42 Å and 2 Si at 2.67 to 2.68 Å.", "nearest_atoms_Å": ["H 0.00 0.38 0.00", "H 0.00 -0.38 0.00", "Si 1.41 1.40 1.41", "Si -1.41 -1.40 1.41", "Si -1.41 1.40 -1.41", "Si 1.41 -1.40 -1.41", "Ge 0.00 -2.80 0.00", "Ge 0.00 2.80 0.00"]}, "Bader_charges_and_volumes_in_HSE06": "H -0.06 e and 4.0 Å³; H -0.06 e and 4.0 Å³; the perfect host's Ge -0.29 e and 23.2 Å³; the perfect host's Si +0.29 e and 19.5 Å³", "elastic_dipole_eV": {"HSE06": [2.8, 2.5, 2.8, 0.0, 0.0, 0.0], "DD-r²SCAN": [3.0, 2.7, 3.0, 0.0, 0.0, 0.0], "r²SCAN": [3.0, 2.6, 3.0, 0.0, 0.0, 0.0]}, "relaxation_volume_Å3": {"HSE06": 5.1, "DD-r²SCAN": 5.4, "r²SCAN": 5.5}, "slopes_of_the_formation_energy": {"meV_per_%_of_biaxial_strain": {"(0 0 1), (1 0 0)": {"HSE06": -33, "DD-r²SCAN": -36, "r²SCAN": -35}, "(0 1 0)": {"HSE06": -38, "DD-r²SCAN": -42, "r²SCAN": -42}}, "meV_per_%_of_strain_under_uniaxial_stress": {"[1 1 0], [1 -1 0], [0 1 1], [0 1 -1]": {"HSE06": -16, "DD-r²SCAN": -17, "r²SCAN": -17}, "[1 0 -1], [1 0 1]": {"HSE06": -18, "DD-r²SCAN": -20, "r²SCAN": -20}}}}], "agreement_of_the_methods": "Each of the defect's volumes and slopes has 3 methods. Of the 5 that aren't close to zero, they agree on every sign, and their range is a median 7% of the largest size.", "series_in_HSE06": {"hydrostatic_pressure": {"volume_change_%": [-1.5, 0.0, 1.5], "pressure_GPa": [1.32, 0.0, -1.23], "band_gap_eV": [1.074, 1.096, 1.118], "charge_0": {"change_in_formation_energy_meV": [41, 0, -40], "mean_distance_from_H_to_its_1_nearest_H_Å": [0.762, 0.762, 0.762]}}, "biaxial_strain_on_(0 0 1)_unless_another_is_named": {"strain_%": [-2.0, -1.0, 0.0, 1.0, 2.0], "stress_GPa": [-3.53, -1.71, 0.0, 1.6, 3.09], "volume_change_per_unit_strain": 1.29, "band_gap_eV": [0.855, 0.978, 1.096, 0.923, 0.756], "charge_0": {"plane": ["(0 0 1)", "(0 0 1)", null, "(0 1 0)", "(0 1 0)"], "change_in_formation_energy_meV": [73, 35, 0, -37, -70], "mean_distance_from_H_to_its_1_nearest_H_Å": [0.763, 0.763, 0.762, 0.762, 0.763]}}, "uniaxial_stress_along_[1 1 0]_unless_another_is_named": {"strain_%": [-1.0, 0.0, 1.0], "stress_GPa": [-1.62, 0.0, 1.55], "volume_change_per_unit_strain": 0.62, "band_gap_eV": [0.99, 1.096, 1.006], "charge_0": {"direction": ["[1 1 0]", null, "[1 0 -1]"], "change_in_formation_energy_meV": [16, 0, -18], "mean_distance_from_H_to_its_1_nearest_H_Å": [0.762, 0.762, 0.762]}}}, "run_times": ["HSE06 relaxation and search for lower states of the perfect supercell, in the DFT code (256 atoms): 78 s on one H200.", "HSE06 relaxation and search for lower states, in the DFT code (258 atoms): 98 s on one H200.", "HSE06 relaxations and searches for lower states under strain of the perfect supercell, in the DFT code, 3 runs (256 atoms): 139 to 271 s each on one H200.", "HSE06 relaxations and searches for lower states under strain of the perfect supercell, in the DFT code, 2 runs (256 atoms): 151 to 154 s each on one H100.", "HSE06 relaxations and searches for lower states under strain, in the DFT code (258 atoms): 589 s on one H200.", "DD-r²SCAN relaxation and search for lower states of the perfect supercell, in the DFT code (256 atoms): 102 s on one H200.", "DD-r²SCAN relaxation and search for lower states, in the DFT code (258 atoms): 108 s on one H200.", "r²SCAN relaxation and search for lower states of the perfect supercell, in the DFT code (256 atoms): 176 s on 32 vCPUs (AMD EPYC).", "r²SCAN relaxation and search for lower states, in the DFT code (258 atoms): 185 s on 32 vCPUs (AMD EPYC)."]}